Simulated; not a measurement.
{"formula": "K2UO2S2", "space_group": "C2/m", "property": "Bader charges", "method": {"name": "r²SCAN, with Bader's analysis of the density", "program": "our DFT code", "known_error": "In our tests on over 100 crystals, our DFT code's and VASP's mean charges of an element differed by 0.01 e in the median, and by about 0.3 e at most, in perchlorates, where our DFT code's match a calculation with all the electrons."}, "notes": ["A Bader charge is not an oxidation state: in a salt it's usually smaller, and in an alloy it also counts how the atoms share the space.", "Our own script averages the atoms' charges, and gives any maximum of the density on a bond between two like atoms of a non-metal or metalloid to those atoms.", "The values leave out spin–orbit coupling.", "The remaining notes are on the crystal's structure and ground state.", "The gap in r²SCAN is typically 20 to 30% too narrow, by our tests.", "With spin–orbit coupling a gap in r²SCAN is usually too narrow, so it needn't be nearer the real one than the gap without."], "structure": {"cell": {"a": 12.578, "b": 4.069, "c": 7.336, "beta": 120.65}, "sites": [["K", "4i", 0.1798, 0, 0.7006], ["U", "2a", 0, 0, 0], ["O", "4i", 0.1618, 0, 0.0686], ["S", "4i", 0.4525, 0, 0.7225]], "relaxed_in": "r²SCAN", "starting_structure": "a guess, made by putting other elements into another crystal's structure, and relaxing or resizing it with learned potentials"}, "values": {"mean_charges_e": {"K": 0.85, "U": 2.65, "O": -1.03, "S": -1.15}, "mean_basin_volumes_Å3": {"K": 20.8, "U": 16.5, "O": 16.7, "S": 35.0}}, "ground_state": {"method": "r²SCAN", "program": "our DFT code", "energy_above_hull_meV_per_atom": 0, "magnetic_order": "none"}, "run_times": {"this_property": ["Our DFT code, r²SCAN single point with Bader charges (7 atoms, 240 k-points): 19 s on 4 vCPUs (AMD EPYC)."]}}